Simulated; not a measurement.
{"material": "Fm-3m MgO(100) on P-42₁m BaTe₃(001)", "family": "junctions of semiconductors and insulators", "design": {"substrate": "BaTe3", "film": "MgO", "fit": 1}, "method": "One abrupt interface between two stoichiometric slabs in vacuum, at 0 K, with the film strained to the substrate. Indices are on the axes of each space group's standard setting. Each crystal was relaxed beforehand in r²SCAN+rVV10 in VASP. The learned potential PET-MAD ranked its faces and endings, and with D3 chose the arrangement, and but for magnetic metals and some other magnets set the film's thinning and inner displacements and each slab's far face, which DFT holds as they are. r²SCAN+rVV10 in our DFT code (PAW, 480 eV, dipole correction) relaxed up to 6 Å on each side of the interface, and the same atoms of each slab alone, for up to three pairs of endings. The values are those of the pair with the highest work of separation less the cost of its two cuts, which is the potential's less what the bare slabs gain in DFT. Band edges are those of the unstrained bulk crystals in HSE06, plus any spin–orbit shift from r²SCAN in VASP, lined up by the atoms' potentials in each slab's middle, and followed to the interface along any field there.", "check_against_measurements": {"summary": "The valence offsets were compared with published measurements on 103 pairs, whatever face was measured, and the conduction offsets on 40, many of them derived from measured gaps. They were 0.91 and 0.93 eV off (root mean square). Half of the valence offsets were within 0.38 eV, but 19 missed by over 1 eV, and the worst by 3.9 eV. Sorted afterwards, those with a face that is said to be made neutral by a partly filled plane, or with a warning of a field, did no better than predicting no change, and those with a gap of over 6 eV were about 1.2 eV off. The work and the dipole are unchecked. About a fifth of the library was added after this comparison: most of its magnets, ordered alloys and semimetals, every crystal of over 24 atoms, and those with Pr, Nd or a noble gas.", "properties": {"valence offset": {"bar": "missed, with a mean error in a change of 0.92 eV, against a bar of 0.35 and 1.76 for predicting no change", "least_change_taken_as_resolved": "0.95 eV"}, "conduction offset": {"bar": "missed, with a mean error in a change of 0.70 eV, against a bar of 0.35 and 1.42 for predicting no change", "least_change_taken_as_resolved": "0.95 eV"}}}, "known_limit": "Our DFT code often warns that a k-mesh, which is shifted off Γ, lacks the crystal's symmetry. For 107 bulk crystals with that warning, the HSE06 gaps were within 0.1 eV of VASP's. Its effect on the slabs is untested.", "warnings": ["Nothing tests how far the two crystals would react in time, or whether this interface could be grown. Other faces, endings or oxygen contents can give very different values."], "caution": "Some of these results are doubtful; see the notes after them.", "substrate": {"formula": "BaTe3", "space_group": "P-42_1m", "lattice_lengths_A": [7.971, 7.971, 4.426], "face": "(001)", "cells_in_the_ending": 1, "outer_planes_before_relaxing": "Te₂, Te at 1.7 Å, Ba₂ at 2.2 Å, Te at 2.7 Å (the cut goes through a plane of Te₄, and leaves it partly filled, with Te₂)", "on_the_relaxed_bare_face": "each element's outermost atom lies at a depth of 0.0 Å for Te and 2.0 Å for Ba", "hse06_gap_eV": 1.38, "r2scan_rvv10_gap_without_spin_orbit_coupling_eV": 1.07, "spin_orbit_coupling_included": true, "bare_ionisation_energy_eV": 6.11, "bare_electron_affinity_eV": 4.73}, "film": {"formula": "MgO", "space_group": "Fm-3m", "lattice_lengths_A": [4.185, 4.185, 4.185], "face": "(100)", "cells_in_the_ending": 1, "outer_planes_before_relaxing": "MgO, MgO at 2.1 Å", "on_the_relaxed_bare_face": "each element's outermost atom lies at a depth of 0.0 Å for O and 0.0 Å for Mg", "note": "The lattice lengths are the unstrained crystal's, and the bare levels the strained film's.", "hse06_gap_eV": 6.69, "r2scan_rvv10_gap_without_spin_orbit_coupling_eV": 5.78, "spin_orbit_coupling_included": false, "bare_ionisation_energy_eV": 6.07, "bare_electron_affinity_eV": -0.62}, "fit": "8 cells of MgO(100) on 1 of BaTe₃(001), with [010] along [100], in 63.5 Å² and 184 atoms; the film is strained by −4.8% and −4.8% in the plane and +3.0% along its normal", "values": {"valence_offset_eV": -0.52, "conduction_offset_eV": 4.79, "work_of_separation_J_per_m2": 0.24, "shortest_distance_across_A": 3.03, "interface_dipole_eV": -0.56, "alignment": "straddling (type I), with the lower conduction edge in BaTe₃ and the higher valence edge in BaTe₃"}, "standard_errors": {}, "definitions": {"valence_offset_eV": "The film's valence edge less the substrate's.", "conduction_offset_eV": "The film's conduction edge less the substrate's.", "work_of_separation_J_per_m2": "The energy to part the interface into two relaxed slabs, with the film still strained.", "shortest_distance_across_A": "The shortest distance between an atom of the substrate and one of the film.", "interface_dipole_eV": "How far joining raises the film's levels against the substrate's, from where a common vacuum level puts them."}, "search": ["the learned potential PET-MAD, with D3's dispersion, relaxed 32 placings, and has a work of separation of 0.48 J/m² for this one", "BaTe₃ ends, before relaxing and in one cell of its face, in Te₂, Te at 1.7 Å, Ba₂ at 2.2 Å, Te at 2.7 Å (the cut goes through a plane of Te₄, and leaves it partly filled, with Te₂)", "MgO ends, before relaxing and in one cell of its face, in MgO, MgO at 2.1 Å"], "other_endings": [], "bonding": "shortest distance across 3.03 Å (O–Te, the film's atom first); contacts within 1.17 times their covalent radii and 0.7 Å of both atoms' shortest: none", "structure": {"cell_A": [[7.971, 0.0, 0.0], [0.0, 7.971, 0.0], [0.0, 0.0, 56.0]], "symbols": "Te Te Te Ba Ba Te Te Te Te Te Te Ba Ba Te Te Te Te Te Te Ba Ba Te Te Te Te Te Te Ba Ba Te Te Te Te Te Te Ba Ba Te Te Te Mg O Mg O Mg O Mg O Mg O Mg O Mg O Mg O Mg O Mg O Mg O Mg O Mg O Mg O Mg O Mg O Mg O Mg O Mg O Mg O Mg O Mg O Mg O Mg O Mg O Mg O Mg O Mg O Mg O Mg O Mg O Mg O Mg O Mg O Mg O Mg O Mg O Mg O Mg O Mg O Mg O Mg O Mg O Mg O Mg O Mg O Mg O Mg O Mg O Mg O Mg O Mg O Mg O Mg O Mg O Mg O Mg O Mg O Mg O Mg O Mg O Mg O Mg O Mg O Mg O Mg O Mg O Mg O Mg O Mg O Mg O Mg O", "substrate_atoms": 40, "positions_from_the_learned_potential_A": [[1.58, 5.58, 6.96], [6.37, 2.4, 6.96], [7.96, 3.99, 8.61], [7.97, 0.02, 9.05], [3.98, 4.0, 9.05], [3.99, 0.01, 9.82], [2.31, 1.67, 11.31], [5.65, 6.31, 11.31], [1.64, 5.63, 11.35], [6.32, 2.35, 11.35], [0.0, 3.99, 12.98], [0.0, 0.0, 13.52], [3.99, 3.99, 13.52], [3.99, 0.0, 14.05], [2.38, 1.6, 15.71], [5.59, 6.37, 15.71], [1.6, 5.59, 15.74], [6.37, 2.38, 15.74], [0.0, 3.99, 17.4], [0.0, 0.0, 17.94], [3.99, 3.99, 17.94], [3.99, 0.0, 18.48], [2.38, 1.6, 20.14], [5.59, 6.37, 20.14], [1.6, 5.59, 20.17], [6.37, 2.38, 20.17], [0.0, 3.99, 21.83], [0.0, 0.0, 22.37], [3.99, 3.99, 22.37], [3.99, 0.0, 22.91], [2.34, 1.64, 24.57], [5.63, 6.33, 24.56], [1.67, 5.66, 24.59], [6.3, 2.31, 24.66], [0.03, 3.99, 26.14], [0.0, 7.94, 26.79], [3.95, 3.99, 26.79], [3.99, 7.95, 27.03], [2.47, 1.48, 28.87], [5.49, 6.44, 28.88], [7.94, 1.91, 49.03], [7.94, 7.89, 49.04], [7.94, 7.89, 46.88], [7.94, 1.91, 46.86], [7.94, 5.9, 44.73], [7.94, 7.89, 44.71], [7.94, 7.89, 42.57], [1.96, 7.89, 42.57], [7.94, 1.91, 40.41], [7.94, 7.89, 40.41], [7.94, 7.89, 38.26], [5.95, 7.89, 38.26], [7.94, 1.91, 36.08], [7.94, 7.89, 36.14], [7.94, 7.89, 33.92], [7.93, 1.91, 33.98], [7.93, 1.91, 31.8], [7.94, 7.89, 31.78], [3.95, 1.91, 49.03], [3.95, 7.89, 49.04], [3.95, 7.89, 46.88], [3.95, 1.91, 46.86], [3.95, 5.9, 44.73], [3.95, 7.89, 44.71], [3.95, 7.89, 42.57], [5.95, 7.89, 42.57], [3.95, 1.91, 40.41], [3.95, 7.89, 40.41], [3.95, 7.89, 38.26], [1.96, 7.89, 38.26], [3.95, 1.91, 36.09], [3.95, 7.89, 36.14], [3.95, 7.89, 33.91], [3.95, 1.92, 33.99], [3.94, 1.91, 31.69], [3.95, 7.89, 31.85], [5.94, 7.89, 49.03], [5.94, 5.89, 49.04], [5.94, 5.9, 46.88], [5.94, 7.89, 46.86], [5.95, 3.9, 44.73], [5.94, 5.9, 44.71], [5.95, 5.9, 42.57], [7.94, 5.9, 42.57], [5.95, 7.89, 40.41], [5.95, 5.9, 40.41], [5.95, 5.9, 38.26], [3.95, 5.9, 38.26], [5.94, 7.89, 36.09], [5.95, 5.89, 36.13], [5.94, 5.9, 33.94], [5.95, 7.89, 33.99], [5.94, 7.88, 31.68], [5.96, 5.88, 31.87], [7.94, 5.89, 49.03], [7.94, 3.9, 49.04], [7.94, 3.9, 46.88], [7.94, 5.9, 46.86], [7.94, 1.91, 44.73], [7.94, 3.9, 44.71], [7.94, 3.91, 42.57], [1.96, 3.91, 42.57], [7.94, 5.9, 40.41], [7.94, 3.91, 40.41], [7.94, 3.91, 38.26], [5.95, 3.91, 38.26], [7.94, 5.9, 36.09], [7.94, 3.9, 36.13], [7.94, 3.9, 33.94], [7.94, 5.9, 33.98], [7.94, 5.9, 31.8], [7.94, 3.9, 31.79], [1.96, 7.89, 49.03], [1.96, 5.89, 49.04], [1.96, 5.9, 46.88], [1.96, 7.89, 46.86], [1.96, 3.9, 44.73], [1.96, 5.9, 44.71], [1.96, 5.9, 42.57], [3.95, 5.9, 42.57], [1.96, 7.89, 40.41], [1.96, 5.9, 40.41], [1.96, 5.9, 38.26], [7.94, 5.9, 38.26], [1.96, 7.89, 36.08], [1.96, 5.9, 36.14], [1.97, 5.9, 33.92], [1.95, 7.89, 33.99], [1.96, 7.9, 31.71], [1.96, 5.9, 31.78], [3.95, 5.89, 49.03], [3.95, 3.9, 49.04], [3.95, 3.9, 46.88], [3.95, 5.9, 46.86], [3.95, 1.91, 44.73], [3.95, 3.9, 44.71], [3.95, 3.91, 42.57], [5.95, 3.91, 42.57], [3.95, 5.9, 40.41], [3.95, 3.91, 40.41], [3.95, 3.91, 38.26], [1.96, 3.91, 38.26], [3.95, 5.9, 36.08], [3.95, 3.9, 36.14], [3.95, 3.9, 33.92], [3.95, 5.89, 33.99], [3.96, 5.9, 31.72], [3.95, 3.9, 31.78], [5.94, 3.9, 49.03], [5.94, 1.91, 49.04], [5.94, 1.91, 46.88], [5.94, 3.9, 46.86], [5.95, 7.89, 44.73], [5.94, 1.91, 44.71], [5.95, 1.91, 42.57], [7.94, 1.91, 42.57], [5.95, 3.91, 40.41], [5.95, 1.91, 40.41], [5.95, 1.91, 38.26], [3.95, 1.91, 38.26], [5.94, 3.9, 36.09], [5.95, 1.91, 36.14], [5.93, 1.9, 33.92], [5.95, 3.9, 33.98], [5.94, 3.9, 31.8], [5.94, 1.91, 31.77], [1.96, 3.9, 49.03], [1.96, 1.91, 49.04], [1.96, 1.91, 46.88], [1.96, 3.9, 46.86], [1.96, 7.89, 44.73], [1.96, 1.91, 44.71], [1.96, 1.91, 42.57], [3.95, 1.91, 42.57], [1.96, 3.91, 40.41], [1.96, 1.91, 40.41], [1.96, 1.91, 38.26], [7.94, 1.91, 38.26], [1.96, 3.91, 36.09], [1.96, 1.91, 36.13], [1.96, 1.91, 33.93], [1.96, 3.91, 33.98], [1.96, 3.91, 31.79], [1.94, 1.93, 31.87]], "relaxed_positions_A": [[1.58, 5.58, 6.96], [6.37, 2.4, 6.96], [7.96, 3.99, 8.61], [7.97, 0.02, 9.05], [3.98, 4.0, 9.05], [3.99, 0.01, 9.82], [2.31, 1.67, 11.31], [5.65, 6.31, 11.31], [1.64, 5.63, 11.35], [6.32, 2.35, 11.35], [0.0, 3.99, 12.98], [0.0, 0.0, 13.52], [3.99, 3.99, 13.52], [3.99, 0.0, 14.05], [2.38, 1.6, 15.71], [5.59, 6.37, 15.71], [1.6, 5.59, 15.74], [6.37, 2.38, 15.74], [0.0, 3.99, 17.4], [0.0, 0.0, 17.94], [3.99, 3.99, 17.94], [3.99, 0.0, 18.48], [2.38, 1.6, 20.14], [5.59, 6.37, 20.14], [1.6, 5.59, 20.17], [6.37, 2.38, 20.17], [0.0, 3.99, 21.83], [0.0, 0.0, 22.37], [3.99, 3.99, 22.37], [3.99, 0.0, 22.91], [2.35, 1.62, 24.51], [5.61, 6.33, 24.5], [1.64, 5.62, 24.63], [6.33, 2.34, 24.66], [0.01, 3.99, 26.16], [-0.02, 7.94, 26.9], [3.96, 3.96, 26.9], [3.98, 7.95, 27.09], [2.46, 1.48, 28.88], [5.48, 6.42, 28.88], [7.94, 1.91, 49.1], [7.94, 7.89, 49.11], [7.94, 7.89, 46.95], [7.94, 1.91, 46.93], [7.94, 5.9, 44.8], [7.94, 7.89, 44.78], [7.94, 7.89, 42.64], [1.96, 7.89, 42.64], [7.94, 1.92, 40.49], [7.94, 7.89, 40.49], [7.94, 7.89, 38.33], [5.94, 7.89, 38.33], [7.94, 1.91, 36.17], [7.94, 7.89, 36.16], [7.94, 7.89, 33.99], [7.93, 1.92, 33.99], [7.93, 1.92, 31.86], [7.94, 7.89, 31.79], [3.95, 1.91, 49.1], [3.95, 7.89, 49.11], [3.95, 7.89, 46.95], [3.95, 1.91, 46.93], [3.95, 5.9, 44.8], [3.95, 7.89, 44.78], [3.95, 7.89, 42.64], [5.94, 7.89, 42.64], [3.95, 1.92, 40.49], [3.95, 7.89, 40.49], [3.95, 7.89, 38.33], [1.96, 7.89, 38.33], [3.95, 1.91, 36.16], [3.95, 7.89, 36.16], [3.95, 7.89, 33.98], [3.95, 1.92, 34.0], [3.95, 1.91, 31.82], [3.95, 7.89, 31.86], [5.94, 7.89, 49.1], [5.94, 5.9, 49.11], [5.94, 5.9, 46.95], [5.94, 7.89, 46.93], [5.94, 3.91, 44.8], [5.94, 5.9, 44.78], [5.94, 5.9, 42.64], [7.94, 5.9, 42.64], [5.94, 7.89, 40.49], [5.94, 5.9, 40.49], [5.94, 5.9, 38.33], [3.95, 5.9, 38.33], [5.94, 7.89, 36.16], [5.95, 5.9, 36.16], [5.94, 5.9, 34.0], [5.95, 7.89, 34.0], [5.94, 7.9, 31.82], [5.96, 5.89, 31.84], [7.94, 5.9, 49.1], [7.94, 3.9, 49.11], [7.94, 3.91, 46.95], [7.94, 5.9, 46.93], [7.94, 1.91, 44.8], [7.94, 3.91, 44.78], [7.94, 3.91, 42.64], [1.96, 3.91, 42.64], [7.94, 5.9, 40.49], [7.94, 3.91, 40.49], [7.94, 3.91, 38.33], [5.94, 3.91, 38.33], [7.94, 5.9, 36.17], [7.94, 3.91, 36.16], [7.94, 3.91, 34.0], [7.94, 5.9, 33.99], [7.95, 5.9, 31.85], [7.94, 3.91, 31.78], [1.96, 7.89, 49.1], [1.96, 5.9, 49.11], [1.96, 5.9, 46.95], [1.96, 7.89, 46.93], [1.96, 3.91, 44.8], [1.96, 5.9, 44.78], [1.96, 5.9, 42.64], [3.95, 5.9, 42.64], [1.96, 7.89, 40.49], [1.96, 5.9, 40.49], [1.96, 5.9, 38.33], [7.94, 5.9, 38.33], [1.96, 7.89, 36.16], [1.96, 5.9, 36.16], [1.96, 5.91, 34.0], [1.96, 7.89, 34.0], [1.96, 7.89, 31.82], [1.96, 5.9, 31.78], [3.95, 5.9, 49.1], [3.95, 3.9, 49.11], [3.95, 3.91, 46.95], [3.95, 5.9, 46.93], [3.95, 1.91, 44.8], [3.95, 3.91, 44.78], [3.95, 3.91, 42.64], [5.94, 3.91, 42.64], [3.95, 5.9, 40.49], [3.95, 3.91, 40.49], [3.95, 3.91, 38.33], [1.96, 3.91, 38.33], [3.95, 5.9, 36.16], [3.95, 3.91, 36.16], [3.95, 3.91, 33.99], [3.95, 5.9, 34.0], [3.95, 5.91, 31.82], [3.95, 3.91, 31.79], [5.94, 3.9, 49.1], [5.94, 1.91, 49.11], [5.94, 1.91, 46.95], [5.94, 3.91, 46.93], [5.94, 7.89, 44.8], [5.94, 1.91, 44.78], [5.94, 1.92, 42.64], [7.94, 1.92, 42.64], [5.94, 3.91, 40.49], [5.94, 1.92, 40.49], [5.94, 1.92, 38.33], [3.95, 1.92, 38.33], [5.94, 3.91, 36.17], [5.95, 1.92, 36.16], [5.94, 1.91, 34.0], [5.95, 3.91, 33.99], [5.94, 3.9, 31.85], [5.94, 1.92, 31.79], [1.96, 3.9, 49.1], [1.96, 1.91, 49.11], [1.96, 1.91, 46.95], [1.96, 3.91, 46.93], [1.96, 7.89, 44.8], [1.96, 1.91, 44.78], [1.96, 1.92, 42.64], [3.95, 1.92, 42.64], [1.96, 3.91, 40.49], [1.96, 1.92, 40.49], [1.96, 1.92, 38.33], [7.94, 1.92, 38.33], [1.96, 3.91, 36.17], [1.96, 1.92, 36.16], [1.96, 1.91, 34.0], [1.96, 3.91, 33.99], [1.96, 3.92, 31.86], [1.95, 1.93, 31.84]], "largest_force_eV_per_A": 0.061}, "notes_on_the_results": {"warnings": ["BaTe₃'s bare levels, and so the dipole, are those of its partly filled plane, and may be far from a real surface's. So may the line-up, where the crystals hardly bond.", "In the slab of MgO, the elements' potentials have shifted from the bulk's by amounts that differ by 0.25 eV, and their mean places its edges."]}, "run_times": ["structure search with the learned potential PET-MAD and D3 (184 atoms): 390 s on 16 vCPUs (AMD EPYC).", "r²SCAN+rVV10 potentials and edges of a bulk crystal in our DFT code, 2 runs (2 to 8 atoms): 6 s each on 16 vCPUs (AMD EPYC, Intel Xeon).", "HSE06 band edges of a bulk crystal in our DFT code, 2 runs (2 to 8 atoms): 4 to 32 s each on 16 vCPUs (AMD EPYC, Intel Xeon).", "r²SCAN+rVV10 relaxation of a slab in our DFT code, 3 runs (40 to 184 atoms): 43 to 488 s each on 16 vCPUs (AMD EPYC, Intel Xeon).", "r²SCAN+rVV10 single point of a slab in our DFT code, 3 runs (40 to 184 atoms): 56 to 645 s each on 16 vCPUs (AMD EPYC)."]}